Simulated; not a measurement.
{"formula": "BaSrBi4", "space_group": "Pm", "property": "Bader charges", "method": {"name": "r²SCAN+rVV10, with Bader's analysis of the density", "program": "our DFT code", "known_error": "In our tests on over 100 crystals, our DFT code's and VASP's mean charges of an element differed by 0.01 e in the median, and by about 0.3 e at most, in perchlorates, where our DFT code's match a calculation with all the electrons."}, "notes": ["Sites are numbered by element in the order of the structure's list, and are given only where an element's atoms differ by 0.05 e or more.", "A Bader charge is not an oxidation state: in a salt it's usually smaller, and in an alloy it also counts how the atoms share the space.", "Our own script averages the atoms' charges, and gives any maximum of the density on a bond between two like atoms of a non-metal or metalloid to those atoms.", "Electrons between the atoms, as in an electride, count as an atom's unless the density has a maximum there.", "The values leave out spin–orbit coupling."], "structure": {"cell": {"a": 5.088, "b": 4.583, "c": 9.43, "beta": 103.21}, "sites": [["Ba", "1a", 0, 0, 0], ["Sr", "1b", 0.1715, 0.5, 0.4121], ["Bi", "1a", 0.389, 0, 0.7186], ["Bi", "1a", 0.6401, 0, 0.337], ["Bi", "1b", 0.546, 0.5, 0.107], ["Bi", "1b", 0.7739, 0.5, 0.6779]], "relaxed_in": "r²SCAN+rVV10", "starting_structure": "a guess, made by putting other elements into another crystal's structure, and relaxing or resizing it with learned potentials"}, "values": {"mean_charges_e": {"Ba": 1.22, "Sr": 1.37, "Bi": -0.65}, "charges_of_unlike_sites_e": {"Bi1": -0.55, "Bi2": -0.69, "Bi3": -0.81, "Bi4": -0.54}, "mean_basin_volumes_Å3": {"Ba": 28.9, "Sr": 21.1, "Bi": 41.0}}, "ground_state": {"method": "r²SCAN+rVV10", "program": "our DFT code", "energy_above_hull_meV_per_atom": 3, "magnetic_order": "none"}, "notes_on_the_results": {"notes": ["The remaining notes are on the crystal's structure and ground state.", "Spin–orbit coupling takes the ground state's density of states at the Fermi level from 0.17 to 0.23 per eV per atom."]}, "run_times": {"this_property": ["Our DFT code, r²SCAN+rVV10 single point with Bader charges (6 atoms, 450 k-points): 17 s on 16 vCPUs (AMD EPYC)."]}}